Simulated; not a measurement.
{"film": "amorphous In–Ga–Zn oxide (In:Ga:Zn = 2:1:2)", "defect": "an oxygen vacancy", "series": "Oxygen vacancies in amorphous In–Ga–Zn oxide (In:Ga:Zn = 2:1:2), from site to site", "method": "Plane-wave PAW DFT in our DFT code, at the one k-point (¼, ¼, ¼) and at the film's own fixed lattice. r²SCAN found the structures, with the middle of a smooth cutoff at 330 eV in the searches and then at 540 eV. HSE06, DD-PBE0 and HISS are single points at those structures, at 510 eV. DD-PBE0 has 1/ε∞ = 0.265 of exact exchange, by the film's calculated ε∞, and HISS is a double range-separated hybrid. An even number of electrons was relaxed without spin, and then tested for a lower magnetic state in r²SCAN, but in the hybrids only at saddles with a narrow gap. \"HSE06, relaxed\" is no single point, but has each structure converged again in HSE06. At each charge DFT relaxed starting structures about the site, and for a full shell that stayed there a learned potential proposed more. The lowest form at the site was taken, which needn't be the lowest in the cell. Where hops were searched, it then settled, step by step, into any lower minimum that it reaches with its electrons kept, either over less than 0.2 eV or, if that minimum is no hop away, by a way no higher than its lowest hop. Values are for the settled form unless they say otherwise. A vacancy lies at that O site of the perfect film which is left over when all O are matched to those by the least movement, so it can move while trapped electrons stay on some of the same metals. An ionised one often settles at another site, and its main level then includes that move. Annealing, which wasn't done, would let an ionised one find lower sites and the glass close up further about it, and so raise its levels. A hop moves an O or H by over 1.5 Å to another site, or changes what an H is bonded to. It keeps any trapped electrons at every minimum and saddle on its way, and in r²SCAN has a barrier back of at least 0.15 eV. Its barrier is r²SCAN's highest saddle over the start, with no zero-point energy or correction for images. Where it has several, those within 0.1 eV of that one were tested too, and some lower ones, as where its prefactor is large. Its rate adds the waiting time over any of them that lengthens the wait by a quarter or more in some method. An untested one may still be the slowest. A rate is along that one way, and counts no time in any minimum but the start. A hop's end may fall further. A single hop may be undone, so these aren't the activation energies of diffusion. Climbing-image nudged elastic bands (NEBs) ran towards the likeliest neighbouring minima. A saddle was sought at each hump, and any that converged was relaxed down both sides, until saddles, or NEBs with no hump, joined the two ends, or a few rounds had run. The lowest hops found are given, with each sort of end in turn. Rates are from harmonic transition-state theory with quantum modes and no thermal expansion, times Skodje and Truhlar's tunnelling factor for a parabolic barrier. A prefactor is one saddle's rate divided by exp(−barrier/kT), so it includes the zero-point energy, which the barrier leaves out. Every method's rate has r²SCAN's prefactor, in which any other mode within 15 cm⁻¹ of zero counts as 15. The modes are the whole cell's, at the lower cutoff. Structures and charges are r²SCAN's. In, Ga and Zn count as bonded to O within 2.65, 2.35 and 2.5 Å, and to H within 2.45, 2.2 and 2.25. A bond to O is broken or made if it passes that by 0.15 Å on both sides. Coordinates are in Å from the O, the vacant site, the H or the middle of two H.", "film's_making": "The film is modelled by 7 cubic, periodic and stoichiometric cells of 161 atoms, with no surface and no hydrogen of their own. A learned potential cooled each from a melt, at 10 K/ps from 1,900 to 700 K, at no pressure. 1 more of this film's cells was dropped for beginning to crystallise. r²SCAN relaxed the cells to zero pressure, though a cube keeps a shear stress of about 1 GPa, and aged them: it put a vacancy (neutral, and +2) or a proton at each O, or a hydride beside each metal atom, relaxed, undid that and relaxed again, and kept any form that was over 0.04 eV lower with no O–O or metal–metal bond. A wider search can still find lower ones. A sputtered or ALD film isn't made so, and its structure may differ.", "known_errors": "At 34 sites r²SCAN's search was repeated with twice the effort and another seed. Of their 50 lowest barriers, 37 stayed within 0.05 eV. The rest moved by a median of 24%, and three several-fold, mostly as the defect began in another form. At the full cutoff and with opposite finite differences, 12 hops' r²SCAN prefactors moved by 0.08 of a decade (root mean square; 20%), but the harmonic approximation itself wasn't tested. Converged again in cells eight times as large, in r²SCAN at the lower cutoff, 61 barriers moved by 0.10 eV (root mean square; 12% of their mean), and most where the defect rearranges the film widely. Nine more had saddles whose filled level lay over r²SCAN's conduction edge or within 0.3 eV of it, and at least four of those ionised. Even with their electrons kept at the defect, the nine fell by 25% on average (17% in HSE06 at those structures), and two by over 75%. At the same structures, 31 r²SCAN barriers differed in VASP by 0.05 eV (root mean square; 6%). Against the RPA at the same structures, 36 barriers of defects with H were on average 12% lower in r²SCAN, and 7 to 8% in HSE06 and DD-PBE0, while HISS's scattered by 12%. For 24 of bare vacancies, the root mean square difference was 5% in HSE06 and DD-PBE0, 10% in r²SCAN and 14% in HISS. ", "lab_check": "We found no measured barrier or rate that is known to be this defect's, so these values are unchecked. Models of films' anneals and transistors' drift that were built on like calculations have missed their tests against measurements.", "cell": {"atoms": "In28 Ga14 Zn28 O91", "side_Å": 12.69, "film's_density_g/cm³": 6.03}, "site": "cell 7, site 105 (In2Zn), an O that was chosen at random, apart from its cell's others", "charges": [{"charge": "+2", "start": {"vacant_O_site_in_the_perfect_film": {"its_metals_(and_how_many_O_each_has)": "Zn at 1.98 Å (4 O), In at 2.08 Å (5 O), In at 2.09 Å (6 O)", "Bader_charge_e": -1.29, "electron's_potential_energy_over_the_mean_at_O_eV": 0.25}}, "search": "11 relaxations at neighbouring places, 25 NEBs and 25 saddles", "hops": [{"hop": "the vacancy moves", "saddles_on_the_way": 3, "film's_change": {"furthest_move": "O by 1.82 Å", "move_over_0.5_Å": "4 O, 1 Zn and 1 In", "bonds_broken": "2 In–O, 2 Ga–O and 1 Zn–O", "bonds_made": "2 In–O and 2 Zn–O"}, "saddle": {"its_unstable_mode_moves_most": "O", "moving_O's_metals": "Zn at 1.97 Å (4 O), In at 2.21 Å (5 O), Ga at 2.22 Å (5 O), Zn at 2.47 Å (4 O)", "atoms_within_3.5_Å_of_the_moving_O_xyz": "O 0.00 0.00 0.00; Zn -1.27 1.03 -1.11; In 1.68 -1.36 -0.48; Ga 1.48 1.27 1.07; Zn -1.74 -1.09 1.38; O 2.45 -0.32 1.19; O 0.15 2.18 1.85; Zn -1.66 1.99 1.48; O -2.82 -0.17 -1.56; O 1.48 -1.58 -2.50; O -2.95 0.40 1.62; O 2.44 2.44 -0.16; O -1.99 2.83 -0.17; O -0.84 -2.20 2.58"}, "end": {"metals_about_the_emptied_site": "In2GaZn"}, "end_over_the_start_eV": {"r²SCAN": 0.17, "HSE06": 0.16, "DD-PBE0": 0.15, "HISS": 0.04, "HSE06, relaxed": 0.16}, "barrier_eV": {"r²SCAN": 0.5, "HSE06": 0.5, "DD-PBE0": 0.5, "HISS": 0.52, "HSE06, relaxed": 0.5}, "barrier's_range_across_methods": {"eV": 0.03, "percent_of_their_mean": 5}, "notes": ["It has no rates, as the start or the saddle has another imaginary mode, or the saddle none."]}, {"hop": "the vacancy moves", "saddles_on_the_way": 1, "film's_change": {"furthest_move": "O by 2.79 Å", "move_over_0.5_Å": "9 O, 3 Zn, 1 In and 1 Ga", "bonds_broken": "7 In–O, 4 Ga–O and 1 Zn–O", "bonds_made": "5 In–O, 1 Ga–O and 5 Zn–O"}, "saddle": {"its_unstable_mode_moves_most": "O", "moving_O's_metals": "Ga at 1.92 Å (5 O), In at 2.05 Å (6 O), In at 2.24 Å (6 O)", "atoms_within_3.5_Å_of_the_moving_O_xyz": "O 0.00 0.00 0.00; Ga 1.47 -0.02 1.23; In -0.67 -1.61 -1.08; In -1.10 1.90 0.42; O 1.08 1.98 0.86; Ga 1.50 1.81 -1.04; O 0.42 -0.83 2.72; O -0.94 -2.61 0.78; O -0.13 2.53 -1.54; Ga -1.21 -1.65 2.27; O 2.85 -1.08 0.63; O -0.95 -0.52 -2.97; O 1.94 0.75 -2.48; O -3.00 1.27 -0.05; Zn -1.13 1.42 -2.76; O 1.35 -2.21 -2.07; O -2.88 -1.48 -1.12; O -2.71 -0.64 2.03"}, "end": {"metals_about_the_emptied_site": "In3Ga"}, "end_over_the_start_eV": {"r²SCAN": -0.63, "HSE06": -0.7, "DD-PBE0": -0.72, "HISS": -0.9, "HSE06, relaxed": -0.69}, "barrier_eV": {"r²SCAN": 0.65, "HSE06": 0.55, "DD-PBE0": 0.54, "HISS": 0.41, "HSE06, relaxed": 0.55}, "barrier's_range_across_methods": {"eV": 0.24, "percent_of_their_mean": 44}, "notes": ["It has no rates, as the start or the saddle has another imaginary mode, or the saddle none."]}, {"hop": "the vacancy moves", "saddles_on_the_way": 1, "film's_change": {"furthest_move": "O by 2.01 Å", "move_over_0.5_Å": "4 O, 3 In and 1 Zn", "bonds_broken": "6 In–O and 1 Zn–O", "bonds_made": "3 In–O and 3 Zn–O"}, "saddle": {"its_unstable_mode_moves_most": "O", "moving_O's_metals": "Zn at 1.92 Å (4 O), Zn at 2.04 Å (4 O), In at 2.05 Å (5 O)", "atoms_within_3.5_Å_of_the_moving_O_xyz": "O 0.00 0.00 0.00; Zn 0.82 1.67 -0.47; Zn -0.12 -0.60 1.95; In -0.60 -1.67 -1.02; O -1.75 -1.47 1.12; In -2.60 0.47 0.83; O -1.10 1.08 2.31; O 2.72 1.29 -0.20; O 0.41 -1.07 -2.95; Zn 0.30 2.51 2.11; O -2.51 2.23 -0.34; O 0.38 2.74 -2.07; Zn -1.57 2.09 -2.32"}, "end": {"metals_about_the_emptied_site": "In2Zn2"}, "end_over_the_start_eV": {"r²SCAN": 0.1, "HSE06": 0.22, "DD-PBE0": 0.24, "HISS": 0.37, "HSE06, relaxed": 0.23}, "barrier_eV": {"r²SCAN": 0.76, "HSE06": 0.78, "DD-PBE0": 0.79, "HISS": 0.83, "HSE06, relaxed": 0.78}, "barrier's_range_across_methods": {"eV": 0.07, "percent_of_their_mean": 9}, "notes": ["It has no rates, as the start or the saddle has another imaginary mode, or the saddle none."]}]}, {"charge": "0", "start": {"vacant_O_site_in_the_perfect_film": {"its_metals_(and_how_many_O_each_has)": "Zn at 1.98 Å (4 O), In at 2.08 Å (5 O), In at 2.09 Å (6 O)", "Bader_charge_e": -1.29, "electron's_potential_energy_over_the_mean_at_O_eV": 0.25}, "trapped_electrons": {"of_the_highest_filled_level": "In with 4 O has 32% (and gains 0.89 e), Zn with 3 O has 6% (and gains 0.09 e)", "closest_of_those_metals": "In–Zn at 3.12 Å, against 3.15 in the perfect film"}}, "search": "12 relaxations at neighbouring places, 20 NEBs and 19 saddles", "ionising": "It can give electrons to the conduction band. In r²SCAN the lowest such way found has its top 0.03 eV over the start. That is only an upper bound, and has no rate, since the band lies well over its true edge at this k-point. That way is lower than any hop that was found at this charge, so in r²SCAN it would probably ionise first.", "hops": [{"hop": "the vacancy moves", "saddles_on_the_way": 2, "film's_change": {"furthest_move": "O by 2.79 Å", "move_over_0.5_Å": "2 O and 3 In", "bonds_broken": "5 In–O and 1 Zn–O", "bonds_made": "4 In–O and 1 Zn–O"}, "saddle": {"its_unstable_mode_moves_most": "O", "moving_O's_metals": "Zn at 1.87 Å (3 O), Zn at 1.91 Å (4 O), In at 2.55 Å (4 O)", "atoms_within_3.5_Å_of_the_moving_O_xyz": "O 0.00 0.00 0.00; Zn -1.76 0.61 -0.08; Zn 0.52 -1.83 -0.14; In -0.67 -0.74 2.35; In 1.39 0.61 -2.18; O 1.66 -1.57 -1.83; O -2.92 -0.13 -1.49; O 2.76 1.64 -0.90; O 3.11 -1.16 0.62; O -2.56 2.36 -0.23", "imaginary_wavenumber_cm⁻¹": 308}, "end": {"trapped_electrons": {"in_a_bond_whose_level_is_mixed_with_r²SCAN's_highest_valence_state,_or_lies_under_it": "In with 3 O (and gains 0.62 e), Zn with 3 O (and gains 0.29 e)", "closest_of_those_metals": "In–Zn at 2.76 Å, against 3.15 in the perfect film"}, "metals_about_the_emptied_site": "InZn2"}, "end_over_the_start_eV": {"r²SCAN": -0.32, "HSE06": -0.12, "DD-PBE0": -0.12, "HISS": 0.03}, "barrier_eV": {"r²SCAN": 1.33, "HSE06": 1.79, "DD-PBE0": 1.9, "HISS": 2.44, "HSE06, relaxed": 1.85}, "barrier's_range_across_methods": {"eV": 1.11, "percent_of_their_mean": 60}, "zero-point_change_eV": -0.14, "rates": {"100 °C": {"prefactor_THz": 2700.0, "log10_of_the_rate_per_second": {"HSE06": -8.7, "DD-PBE0": -10.3, "HISS": -17.5, "HSE06, relaxed": -9.6}, "range_in_decades": 8.8}, "250 °C": {"prefactor_THz": 1400.0, "log10_of_the_rate_per_second": {"HSE06": -2.1, "DD-PBE0": -3.2, "HISS": -8.3, "HSE06, relaxed": -2.7}, "range_in_decades": 6.3}, "400 °C": {"prefactor_THz": 1100.0, "log10_of_the_rate_per_second": {"HSE06": 1.6, "DD-PBE0": 0.8, "HISS": -3.2, "HSE06, relaxed": 1.2}, "range_in_decades": 4.9}}, "notes": ["At the saddle, in r²SCAN, the highest filled level lies over the conduction edge or within 0.3 eV of it, so in a larger cell the band may take its electrons.", "At the saddle, in DD-PBE0 and HISS, two electrons are unpaired, though the structure was found without spin.", "At the saddle, the program warns of gap_may_close in HSE06, DD-PBE0 and relaxed HSE06.", "At the end, relaxing in HSE06 led to another structure, with a move of 0.7 Å, so that has no value.", "Its prefactor is unusually large, as the modes are much softer at the saddle. The harmonic rate may be too high, or another of its saddles may limit it."]}], "notes": ["At the start, in r²SCAN, the highest filled level lies over the conduction edge or within 0.3 eV of it, so in a larger cell the band may take its electrons."]}], "note_on_the_runs": "A run of rough relaxations has up to four, with the time of all and the steps of the longest.", "run_times": ["rough r²SCAN relaxations of a search, in our DFT code, 6 runs (160 atoms): 261 to 630 s each on 8 vCPUs (AMD EPYC, Intel Xeon).", "rough r²SCAN bands, with their saddles and descents, in our DFT code, 45 runs (160 atoms): 124 to 1,704 s each on 8 vCPUs (AMD EPYC, Intel Xeon).", "r²SCAN saddle search and single point, in our DFT code, 5 runs (160 atoms): 175 to 309 s each on 8 vCPUs (AMD EPYC, Intel Xeon).", "single points in HSE06, DD-PBE0, HISS, with the search for lower states, in our DFT code, 8 runs (160 atoms): 35 to 255 s each on one H200.", "HSE06 saddle search and single point, in our DFT code, 4 runs (160 atoms): 22 to 31 s each on one H200.", "r²SCAN relaxation and single point, in our DFT code, 4 runs (160 atoms): 138 to 150 s each on 8 vCPUs (AMD EPYC).", "HSE06 relaxation and single point, in our DFT code, 4 runs (160 atoms): 19 to 23 s each on one H200.", "the whole cell's rough r²SCAN force constants, by finite differences, in our DFT code, 6 runs (160 atoms): 142 to 156 s each on one H200."]}